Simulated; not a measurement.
{"formula": "Mg2NbBO6", "space_group": "Pnma", "property": "band gap", "method": {"name": "HSE06, without phonons or spin–orbit coupling, but for the values that name the coupling", "program": "dft"}, "notes": ["HSE06's band edges were sought on its k-mesh, at points where the ground state's bands lie at or near their edges, and where its own levels pointed to a narrower gap. So a place that symmetry doesn't fix is usually taken from those bands, and is only rough.", "Coordinates of k are in the reciprocal axes of the conventional cell."], "structure": {"cell": {"a": 10.1, "b": 8.736, "c": 4.496}, "sites": [["Mg", "8d", 0.1361, 0.0675, 0.0253], ["Nb", "4c", 0.419, 0.25, 0.0256], ["B", "4c", 0.2248, 0.25, 0.5954], ["O", "4c", 0.0821, 0.25, 0.7193], ["O", "4c", 0.2251, 0.25, 0.2757], ["O", "8d", 0.0389, 0.5859, 0.7584], ["O", "8d", 0.2096, 0.6169, 0.2431]], "relaxed_in": "r²SCAN", "starting_structure": "a guess, made by putting other elements into another crystal's structure, and relaxing or resizing it with learned potentials"}, "values": {"band_gap_eV": 5.33, "gap_type": "indirect", "valence_top_at": "near k = (0, 0, 0.37)", "conduction_bottom_at": "Γ", "least_direct_gap_eV": 5.47, "least_direct_gap_at": "Γ", "band_gap_with_spin_orbit_eV": 5.33}, "ground_state": {"method": "r²SCAN", "program": "dft", "energy_above_hull_meV_per_atom": 1, "band_gap_eV": 4.19, "magnetic_order": "none"}, "notes_on_the_results": {"notes": ["Spin–orbit coupling doesn't change the gap in r²SCAN on this structure, and so is taken not to change HSE06's."], "on_the_method": {"known_error": "In our tests on 35 oxides of early transition metals to which it gave over 4 eV, HSE06's gap was always wider than the measured one, mostly an edge of absorption, by 1.0 eV on average."}}, "run_times": {"this_property": ["HSE06 single point with band energies (40 atoms, 20 k-points, bands at 7 k-points): 49 s on 16 vCPUs (AMD EPYC).", "r²SCAN+SOC single point with band energies (40 atoms, 24 k-points, with a search for the band edges over many further k-points): 29 s on 16 vCPUs (AMD EPYC).", "Together these used 21 vCPU-minutes.", "Of these, the runs added for a study of the band edges with spin–orbit coupling (methods run: r²SCAN+SOC) used 7.7 vCPU-minutes.", "A calculation may also rest on runs that weren't added for it."]}}